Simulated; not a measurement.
{"formula": "Ag2ZnGeSe4", "space_group": "I-4", "property": "surface energy and band edges", "of": {"face": "(1 1 2)", "terminations": ["2 Se, with 2 Se at 0.22 Å and Ag2ZnGe at 0.95 Å beneath it as cut", "Ag2ZnGe, with 2 Se at 0.73 Å beneath it as cut"]}, "method": {"name": "r²SCAN on a slab", "program": "dft"}, "notes": ["The cut breaks 3.4 Ag–Se (2.63 to 2.67 Å), 1.7 Ge–Se (2.38 Å) and 1.7 Zn–Se (2.45 Å) bonds per nm², for the two new faces together.", "The slab's two sides differ, so its energy and stress are their means, and any pair of numbers is in the order of the terminations.", "The slab is bare and stoichiometric. A learned potential (PET-OMat) chose its cut.", "The remaining notes are on the crystal's structure and ground state.", "r²SCAN puts Cu's and Ag's filled d levels too high, so such a compound's gap is typically 0.6 to 1.1 eV too narrow, and can close."], "caution": "Some of these results are doubtful; see the notes after them.", "structure": {"cell": {"a": 6.005, "c": 11.012}, "sites": [["Ag", "2a", 0, 0, 0], ["Ag", "2c", 0, 0.5, 0.25], ["Zn", "2b", 0, 0, 0.5], ["Ge", "2d", 0, 0.5, 0.75], ["Se", "8g", 0.2171, 0.2576, 0.6261]], "relaxed_in": "r²SCAN", "starting_structure": "a guess, made by putting other elements into another crystal's structure, and relaxing or resizing it with learned potentials", "slab": {"atoms": 48, "thickness_A": 20.2, "surface_cell": {"a": 6.95, "b": 8.49, "gamma": 90.0}}}, "values": {"mean_surface_energy_J_per_m2": null, "ionisation_energy_eV": null, "electron_affinity_eV": null}, "ground_state": {"method": "r²SCAN", "program": "dft", "energy_above_hull_meV_per_atom": 0, "magnetic_order": "none"}, "notes_on_the_results": {"notes": ["As cut, the slab seems to have an electric field inside, from a polar cut or from charge that passes between its sides, and it wasn't relaxed. Another termination of this face needn't have one. Such a field tilts a slab's levels, and makes its energy depend on its thickness. So its figures are unreliable, and none is given as a value."], "on_the_method": {"known_error": "None applies, since it gives no value."}}, "run_times": {"this_property": ["The learned potential PET-OMat, first guess at the structure, which DFT may not use (8 atoms): 11 s on 4 vCPUs (Intel Xeon).", "The learned potential PET-OMat, screening and relaxations of candidate slabs, 5 runs (at most 128 atoms): from 45 s (1 face) to 4.0 min (14 faces) on 16 vCPUs (Intel Xeon), summing to 7.4 min.", "r²SCAN single point, 28 runs: from 26 s (16 atoms, 99 k-points) to 8.6 min (96 atoms, 25 k-points, cell with vacuum) on 16 vCPUs (AMD EPYC), summing to 58 min.", "r²SCAN single point, 6 runs: from 26 s (8 atoms, 200 k-points) to 36 s (8 atoms, 175 k-points) on 4 vCPUs (AMD EPYC), summing to 3.2 min.", "r²SCAN relaxation in a fixed cell, 3 runs (cell with vacuum): from 77 s (32 atoms, 12 k-points, 7 steps) to 3.1 min (48 atoms, 12 k-points, 10 steps) on 16 vCPUs (AMD EPYC), summing to 5.9 min.", "r²SCAN single point with band energies (48 atoms, 20 k-points, bands at 20 k-points, cell with vacuum): 2.5 min on 16 vCPUs (AMD EPYC).", "r²SCAN single point with band energies, 2 runs (8 atoms, bands at 1 k-point): 9 s (75 k-points) and 10 s (5×5×5 k-mesh) on 4 vCPUs (AMD EPYC).", "HSE06 single point with band energies (8 atoms, 75 k-points, bands at 2 k-points): 37 s on 16 vCPUs (AMD EPYC).", "Together these used 20 vCPU-hours.", "These runs were for 9 cuts of its faces together."]}}